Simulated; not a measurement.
{"series": "Thermal ALD from NiCl2 and Al(CH3CH(CH2)CH3)3", "what_changes": "the film or its face", "about": "These values are gathered from the members' own records, and the series may have further members that aren't given here. A pair of members is compared in the methods that have both. The methods disagree on it if two put it in opposite orders, each by more than any stated margin, and it's otherwise too close to tell if one is within that margin. Signs are counted likewise. A percentage is null where the mean size is within the margin. Agreement between methods doesn't show that they're right.", "quantities": [{"quantity": "the lowest temperature at which the precursor by itself goes on depositing its metal, or a carbide, nitride, oxide or phosphide of it, in K", "methods_and_checks": ["Our own mean-field simulations of thermal ALD on one face of the film, every 25 °C from 50 to 650 °C, with rate constants from plane-wave DFT: rev-vdW-DF2's structures and vibrations, and each functional's single points. Doses are 10 Pa of the precursor for 2 s and 100 Pa of each co-reactant for 10 s. optB88-vdW is close kin to rev-vdW-DF2, and RPBE has no dispersion, which can give a molecule a false barrier to landing. The model has only the film's own surface and buries free carbon only where a quantity says so, so it can miss the decomposition that ends a real window. It assumes that by-products never return, so that an uphill cycle can run, that a dose of Si or B limits itself, and that just one layer of a compound film can react in a cycle, and mixes freely. It also assumes that H and a co-reactant's own species don't crowd the precursor's, though in DFT's layers they do. Many windows rest on that, so a note gives rev-vdW-DF2's value with shared crowding where it differs. Each cycle has its own list of steps, whose choice can change a carbon-bearing precursor's growth hundreds of times, and decide whether there is any. A full layer can jam, since a step's products need their whole size in it, which can give a false lack of growth. Growth can be very sensitive to those sizes: making one residue 7% smaller cut one cycle's a hundredfold, and giving fragments that differ only in H their own sizes, in place of one, moved some onsets by over 200 K, in several functionals alike. Growth counts as the film's where it's near its composition, the precursor doesn't go on depositing with its residues, and no one foreign solid stays favoured, with over one atom a nm² of its foreign elements on the face, through all the doses (in unlimited growth, the precursor's) of the last cycle, or of most of the last ones where they swing. One usually is after some dose, so a real film may be impure. Growth doesn't count as self-limited where a longer dose of the precursor, or of a co-reactant with Al or Zn, was found to raise the deposit steeply, to several layers. All four functionals put every checked deposition from a halide, a carbonyl or RuO4 too far uphill, by about half of its enthalpy's mean size, so a lack of growth, or etching, may be false even where they agree. This model missed our pass mark against published processes (70% of each outcome right, and temperatures within 50 K, better than guessing their median and 75% in order). So did an earlier version, whose cases guided its changes. It ran at its own doses, on flat faces, and is fitted to no case, but wasn't built blind to any. Growth counted, self-limited or not, at any temperature that the paper tried, unless one foreign solid stayed favoured. The figures are rev-vdW-DF2's. Its new cases are too few for a pass. Of 6 processes that grew the metal, it grew it in 3, but all of those are just old cases with one more dose. In 6 that grew an oxide or a nitride, it grew no metal, but nothing else either. For 7 precursors, its temperatures of decomposition were a mean 219 K from the published ones (42% of the absolute temperature; +162 K with its sign), or 120 K (23%; +40 K) if their carbon can become graphite, against 85 K for guessing their median. Many of the published ones are only upper bounds, and one is disputed. On the old cases, which are no test of the changes, it grew the metal in 19 of the 24 that did (RPBE in 4, and rev-vdW-DF2 in 2 if every adsorbate crowds every other), and wrongly in 3 of the 11 that didn't. It was off by 78 K (16%; +58 K) in 18 lowest reported temperatures of growth, against 47 K for guessing, and by 267 K (50%; +255 K) in 8 of decomposition, or 126 K (24%; +37 K) with graphite, against 86 K. Temperatures outside 50 to 650 °C count as those ends, and without graphite 9 of the 15 precursors didn't decompose below 650 °C. Most of the processes that grew the metal burn the ligands of Ru, Rh or Ir, and none confirms the model's growth from a chloride, or of a silicide or an aluminide. The model also missed our pass mark on published processes for Co, Cu, Ni, Pt, W and four nitrides, with no silicide or aluminide among them. They were listed beforehand, but the model was then changed after runs on closely related cycles, and a few weren't calculated. In rev-vdW-DF2 it grew the metal in 13 of 15 that did (7 if every adsorbate crowds every other, and 4 in RPBE), though two of those were only a Cu precursor's own decomposition. The count stayed at 13 until more of nitrogen's steps were added, which made it 14, but that came after these results had been seen, so the gain is no test. It grew the metal in just 2 of 12 more that had been set aside as poorer tests. It grew a conducting nitride in 2 of 10 that did, and only from 450 °C. Of 28 that gave an oxide, another nitride or nothing, it wrongly grew the conductor in 11 (4 with that crowding), and nothing in 14. With O₂ or O₃ as the only co-reactant, all 12 processes of Co, Cu, Ni and W really gave oxides, but it gave the metal in 7. It was off by a mean 122 K (23% of the absolute temperature; +89 K with its sign) in 11 lowest reported temperatures of growth, most of all on the nitrides, against 79 K for guessing their median. In 11 temperatures of decomposition, many only bounds and none on Cu or Ni, it was off by 264 K (51%; +264 K), or 135 K (26%; +84 K) with graphite, against 66 K. Those figures count as 650 °C the 2 that didn't grow below that, and the 7 that didn't decompose (1 with graphite)."], "members": [{"member": "NiAl(100)", "note": "For this halide the functionals may err downhill. rev-vdW-DF2's enthalpy of NiCl2(g) → Ni(s) + Cl2(g) at 25 °C is 0.29 eV, 63% under CCSD(T)'s 0.78 (which uses the metal's measured sublimation), and optB88-vdW's is near it. So their growth, above all by the precursor alone, may be false or begin too cold. Any metal from the precursor by itself grows at this compound face's rates, though it would soon cover the face, so such growth may be false. In rev-vdW-DF2 NiCl2's dose is over 10,000 times its vapour pressure at 50 to 275 °C, so it would probably just condense there. The model doesn't let it, so any growth there may be false.", "rev-vdW-DF2": 523.0, "r²SCAN+rVV10": 923.0, "optB88-vdW": 573.0, "RPBE": 898.0}, {"member": "NiAl(110)", "note": "For this halide the functionals may err downhill. rev-vdW-DF2's enthalpy of NiCl2(g) → Ni(s) + Cl2(g) at 25 °C is 0.29 eV, 63% under CCSD(T)'s 0.78 (which uses the metal's measured sublimation), and optB88-vdW's is near it. So their growth, above all by the precursor alone, may be false or begin too cold. Any metal from the precursor by itself grows at this compound face's rates, though it would soon cover the face, so such growth may be false. In rev-vdW-DF2 NiCl2's dose is over 10,000 times its vapour pressure at 50 to 275 °C, so it would probably just condense there. The model doesn't let it, so any growth there may be false.", "rev-vdW-DF2": 623.0, "r²SCAN+rVV10": 923.0, "optB88-vdW": 648.0, "RPBE": 923.0}, {"member": "Ni₂Al₃(10-11)", "note": "For this halide the functionals may err downhill. rev-vdW-DF2's enthalpy of NiCl2(g) → Ni(s) + Cl2(g) at 25 °C is 0.29 eV, 63% under CCSD(T)'s 0.78 (which uses the metal's measured sublimation), and optB88-vdW's is near it. So their growth, above all by the precursor alone, may be false or begin too cold. Any metal from the precursor by itself grows at this compound face's rates, though it would soon cover the face, so such growth may be false. In rev-vdW-DF2 NiCl2's dose is over 10,000 times its vapour pressure at 50 to 275 °C, so it would probably just condense there. The model doesn't let it, so any growth there may be false.", "rev-vdW-DF2": 473.0, "r²SCAN+rVV10": 923.0, "optB88-vdW": 573.0, "RPBE": 898.0}], "agreement": {"margin": 25.0, "all methods but RPBE": {"on_each_member's_sign": {"agree": 3, "disagree": 0}, "on_each_pair's_order": {"agree": 0, "disagree": 0, "too_close_to_tell": 3}}, "all methods": {"on_each_member's_sign": {"agree": 3, "disagree": 0}, "on_each_pair's_order": {"agree": 0, "disagree": 0, "too_close_to_tell": 3}}, "r²SCAN+rVV10 against rev-vdW-DF2": {"on_each_member's_sign": {"agree": 3, "disagree": 0}, "on_each_pair's_order": {"agree": 0, "disagree": 0, "too_close_to_tell": 3}, "mean_difference": 383.0, "mean_absolute_difference_as_percent_of_the_mean_size": 71.0, "mean_absolute_difference_in_changes_between_members_as_percent_of_their_mean_size": 100.0}, "optB88-vdW against rev-vdW-DF2": {"on_each_member's_sign": {"agree": 3, "disagree": 0}, "on_each_pair's_order": {"agree": 2, "disagree": 0, "too_close_to_tell": 1}, "mean_difference": 58.3, "mean_absolute_difference_as_percent_of_the_mean_size": 10.8, "mean_absolute_difference_in_changes_between_members_as_percent_of_their_mean_size": 50.0}, "RPBE against rev-vdW-DF2": {"on_each_member's_sign": {"agree": 3, "disagree": 0}, "on_each_pair's_order": {"agree": 0, "disagree": 0, "too_close_to_tell": 3}, "mean_difference": 367.0, "mean_absolute_difference_as_percent_of_the_mean_size": 67.9, "mean_absolute_difference_in_changes_between_members_as_percent_of_their_mean_size": 83.3}}}, {"quantity": "the width of the film's window of self-limited growth up to 400 °C, in K (25 for each temperature in it)", "methods_and_checks": ["Our own mean-field simulations of thermal ALD on one face of the film, every 25 °C from 50 to 650 °C, with rate constants from plane-wave DFT: rev-vdW-DF2's structures and vibrations, and each functional's single points. Doses are 10 Pa of the precursor for 2 s and 100 Pa of each co-reactant for 10 s. optB88-vdW is close kin to rev-vdW-DF2, and RPBE has no dispersion, which can give a molecule a false barrier to landing. The model has only the film's own surface and buries free carbon only where a quantity says so, so it can miss the decomposition that ends a real window. It assumes that by-products never return, so that an uphill cycle can run, that a dose of Si or B limits itself, and that just one layer of a compound film can react in a cycle, and mixes freely. It also assumes that H and a co-reactant's own species don't crowd the precursor's, though in DFT's layers they do. Many windows rest on that, so a note gives rev-vdW-DF2's value with shared crowding where it differs. Each cycle has its own list of steps, whose choice can change a carbon-bearing precursor's growth hundreds of times, and decide whether there is any. A full layer can jam, since a step's products need their whole size in it, which can give a false lack of growth. Growth can be very sensitive to those sizes: making one residue 7% smaller cut one cycle's a hundredfold, and giving fragments that differ only in H their own sizes, in place of one, moved some onsets by over 200 K, in several functionals alike. Growth counts as the film's where it's near its composition, the precursor doesn't go on depositing with its residues, and no one foreign solid stays favoured, with over one atom a nm² of its foreign elements on the face, through all the doses (in unlimited growth, the precursor's) of the last cycle, or of most of the last ones where they swing. One usually is after some dose, so a real film may be impure. Growth doesn't count as self-limited where a longer dose of the precursor, or of a co-reactant with Al or Zn, was found to raise the deposit steeply, to several layers. All four functionals put every checked deposition from a halide, a carbonyl or RuO4 too far uphill, by about half of its enthalpy's mean size, so a lack of growth, or etching, may be false even where they agree. This model missed our pass mark against published processes (70% of each outcome right, and temperatures within 50 K, better than guessing their median and 75% in order). So did an earlier version, whose cases guided its changes. It ran at its own doses, on flat faces, and is fitted to no case, but wasn't built blind to any. Growth counted, self-limited or not, at any temperature that the paper tried, unless one foreign solid stayed favoured. The figures are rev-vdW-DF2's. Its new cases are too few for a pass. Of 6 processes that grew the metal, it grew it in 3, but all of those are just old cases with one more dose. In 6 that grew an oxide or a nitride, it grew no metal, but nothing else either. For 7 precursors, its temperatures of decomposition were a mean 219 K from the published ones (42% of the absolute temperature; +162 K with its sign), or 120 K (23%; +40 K) if their carbon can become graphite, against 85 K for guessing their median. Many of the published ones are only upper bounds, and one is disputed. On the old cases, which are no test of the changes, it grew the metal in 19 of the 24 that did (RPBE in 4, and rev-vdW-DF2 in 2 if every adsorbate crowds every other), and wrongly in 3 of the 11 that didn't. It was off by 78 K (16%; +58 K) in 18 lowest reported temperatures of growth, against 47 K for guessing, and by 267 K (50%; +255 K) in 8 of decomposition, or 126 K (24%; +37 K) with graphite, against 86 K. Temperatures outside 50 to 650 °C count as those ends, and without graphite 9 of the 15 precursors didn't decompose below 650 °C. Most of the processes that grew the metal burn the ligands of Ru, Rh or Ir, and none confirms the model's growth from a chloride, or of a silicide or an aluminide. The model also missed our pass mark on published processes for Co, Cu, Ni, Pt, W and four nitrides, with no silicide or aluminide among them. They were listed beforehand, but the model was then changed after runs on closely related cycles, and a few weren't calculated. In rev-vdW-DF2 it grew the metal in 13 of 15 that did (7 if every adsorbate crowds every other, and 4 in RPBE), though two of those were only a Cu precursor's own decomposition. The count stayed at 13 until more of nitrogen's steps were added, which made it 14, but that came after these results had been seen, so the gain is no test. It grew the metal in just 2 of 12 more that had been set aside as poorer tests. It grew a conducting nitride in 2 of 10 that did, and only from 450 °C. Of 28 that gave an oxide, another nitride or nothing, it wrongly grew the conductor in 11 (4 with that crowding), and nothing in 14. With O₂ or O₃ as the only co-reactant, all 12 processes of Co, Cu, Ni and W really gave oxides, but it gave the metal in 7. It was off by a mean 122 K (23% of the absolute temperature; +89 K with its sign) in 11 lowest reported temperatures of growth, most of all on the nitrides, against 79 K for guessing their median. In 11 temperatures of decomposition, many only bounds and none on Cu or Ni, it was off by 264 K (51%; +264 K), or 135 K (26%; +84 K) with graphite, against 66 K. Those figures count as 650 °C the 2 that didn't grow below that, and the 7 that didn't decompose (1 with graphite)."], "members": [{"member": "NiAl(100)", "note": "For this halide the functionals may err downhill. rev-vdW-DF2's enthalpy of NiCl2(g) → Ni(s) + Cl2(g) at 25 °C is 0.29 eV, 63% under CCSD(T)'s 0.78 (which uses the metal's measured sublimation), and optB88-vdW's is near it. So their growth, above all by the precursor alone, may be false or begin too cold. Any metal from the precursor by itself grows at this compound face's rates, though it would soon cover the face, so such growth may be false. In rev-vdW-DF2 NiCl2's dose is over 10,000 times its vapour pressure at 50 to 275 °C, so it would probably just condense there. The model doesn't let it, so any growth there may be false. In rev-vdW-DF2 at 175 to 400 °C a dose converts or removes nearly all of the main solid in the one layer within reach, so with a deeper reach it might go on.", "rev-vdW-DF2": 0.0, "r²SCAN+rVV10": 0.0, "optB88-vdW": 0.0, "RPBE": 0.0}, {"member": "NiAl(110)", "note": "For this halide the functionals may err downhill. rev-vdW-DF2's enthalpy of NiCl2(g) → Ni(s) + Cl2(g) at 25 °C is 0.29 eV, 63% under CCSD(T)'s 0.78 (which uses the metal's measured sublimation), and optB88-vdW's is near it. So their growth, above all by the precursor alone, may be false or begin too cold. Any metal from the precursor by itself grows at this compound face's rates, though it would soon cover the face, so such growth may be false. In rev-vdW-DF2 NiCl2's dose is over 10,000 times its vapour pressure at 50 to 275 °C, so it would probably just condense there. The model doesn't let it, so any growth there may be false. At 325 °C in rev-vdW-DF2; 325 °C in optB88-vdW the cycles don't settle, but swing, and their mean is given. Such swings need the model's uniform layer, and may not be real. In rev-vdW-DF2 at 275 to 400 °C a dose converts or removes nearly all of the main solid in the one layer within reach, so with a deeper reach it might go on.", "rev-vdW-DF2": 0.0, "r²SCAN+rVV10": 0.0, "optB88-vdW": 0.0, "RPBE": 0.0}, {"member": "Ni₂Al₃(10-11)", "note": "For this halide the functionals may err downhill. rev-vdW-DF2's enthalpy of NiCl2(g) → Ni(s) + Cl2(g) at 25 °C is 0.29 eV, 63% under CCSD(T)'s 0.78 (which uses the metal's measured sublimation), and optB88-vdW's is near it. So their growth, above all by the precursor alone, may be false or begin too cold. Any metal from the precursor by itself grows at this compound face's rates, though it would soon cover the face, so such growth may be false. AlCl leaves as fast as its vapour pressure in the model allows at 175 °C in optB88-vdW. That rate is an upper bound, and the pressure can be several powers of ten off, so any etching, onset or end of growth there is unsure. In rev-vdW-DF2 NiCl2's dose is over 10,000 times its vapour pressure at 50 to 275 °C, so it would probably just condense there. The model doesn't let it, so any growth there may be false. In rev-vdW-DF2 at 150 to 400 °C a dose converts or removes nearly all of the main solid in the one layer within reach, so with a deeper reach it might go on.", "rev-vdW-DF2": 0.0, "r²SCAN+rVV10": 0.0, "optB88-vdW": 0.0, "RPBE": 0.0}], "agreement": {"margin": 25.0, "all methods but RPBE": {"on_each_member's_sign": {"agree": 0, "disagree": 0, "too_close_to_tell": 3}, "on_each_pair's_order": {"agree": 0, "disagree": 0, "too_close_to_tell": 3}}, "all methods": {"on_each_member's_sign": {"agree": 0, "disagree": 0, "too_close_to_tell": 3}, "on_each_pair's_order": {"agree": 0, "disagree": 0, "too_close_to_tell": 3}}, "r²SCAN+rVV10 against rev-vdW-DF2": {"on_each_member's_sign": {"agree": 0, "disagree": 0, "too_close_to_tell": 3}, "on_each_pair's_order": {"agree": 0, "disagree": 0, "too_close_to_tell": 3}, "mean_difference": 0.0, "mean_absolute_difference_as_percent_of_the_mean_size": null, "mean_absolute_difference_in_changes_between_members_as_percent_of_their_mean_size": null}, "optB88-vdW against rev-vdW-DF2": {"on_each_member's_sign": {"agree": 0, "disagree": 0, "too_close_to_tell": 3}, "on_each_pair's_order": {"agree": 0, "disagree": 0, "too_close_to_tell": 3}, "mean_difference": 0.0, "mean_absolute_difference_as_percent_of_the_mean_size": null, "mean_absolute_difference_in_changes_between_members_as_percent_of_their_mean_size": null}, "RPBE against rev-vdW-DF2": {"on_each_member's_sign": {"agree": 0, "disagree": 0, "too_close_to_tell": 3}, "on_each_pair's_order": {"agree": 0, "disagree": 0, "too_close_to_tell": 3}, "mean_difference": 0.0, "mean_absolute_difference_as_percent_of_the_mean_size": null, "mean_absolute_difference_in_changes_between_members_as_percent_of_their_mean_size": null}}}]}